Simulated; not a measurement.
{"series": "Selective deposition: Ru(tmm)(CO)₃ [tricarbonyl(trimethylenemethane)ruthenium] on a layer of EtI [iodoethane] on each surface", "what_changes": "the surface", "about": "These values are gathered from the members' own records, and the series may have further members that aren't given here. A pair of members is compared in the methods that have both. The methods disagree on it if two put it in opposite orders, each by more than any stated margin, and it's otherwise too close to tell if one is within that margin. Signs are counted likewise. A percentage is null where the mean size is within the margin. Agreement between methods doesn't show that they're right.", "quantities": [{"quantity": "the whole precursor's adsorption energy on the full layer, in eV", "methods_and_checks": ["Plane-wave PAW DFT on slabs in the DFT code. Learned potentials proposed the structures, r²SCAN+rVV10 converged them, and any other method is a single point on those. Energies have no zero-point terms. Each member has the fastest of its searched reactions, by transition-state theory at 250 °C and 10 Pa, so the sort can change along the series. A product can fall back until its by-product leaves, or until a further step uses it up, which is assumed to take a second. An H atom that splits off an arriving molecule on a metal is assumed not to return. The layer is one packing in a small periodic cell, on an ideal slab, and a missing molecule repeats in every cell. A real layer has a range of gaps, and boundaries and dirt, and can spread aside to make room. A co-reactant can also change it, as by hydrolysing a silane's remaining ligands. So these numbers don't say whether a real film grows. No barrier in a layer has been checked against a measurement. Forty cases on layers were searched again, from another seed and with twice the effort. In r²SCAN+rVV10, 76 bound states moved by 0.06 eV on average (5% of the binding), and three were lower by 0.2 to 0.9 eV. 126 reactions' tops moved by 0.15 eV (13% of their mean distance from the gas's level): 12 were lower by 0.2 to 1.3 eV, and 14 higher by 0.2 to 1.0. So the fastest rate at 250 °C moved over a hundredfold on 17 of 75 faces. Both searches share their potentials and their rules for sites, and can miss the same path. These are calculated steps on ideal slabs, and no forecast of whether or where a film grows, even where the methods agree. A rule that we built on such steps called 22 of 50 published cases of selective deposition rightly (44%), where always saying “no selectivity” gets 25."], "members": [{"member": "bare Cu(111)", "r²SCAN+rVV10": -0.47, "rev-vdW-DF2": -0.36, "optB88-vdW": -0.53}, {"member": "bare Ru(0001)", "r²SCAN+rVV10": -0.68, "rev-vdW-DF2": -0.54, "optB88-vdW": -0.72}, {"member": "bare TiN(100)", "r²SCAN+rVV10": -1.4, "rev-vdW-DF2": -1.07, "optB88-vdW": -1.35}], "agreement": {"margin": 0.1, "all methods": {"on_each_member's_sign": {"agree": 3, "disagree": 0}, "on_each_pair's_order": {"agree": 3, "disagree": 0}}, "rev-vdW-DF2 against r²SCAN+rVV10": {"on_each_member's_sign": {"agree": 3, "disagree": 0}, "on_each_pair's_order": {"agree": 3, "disagree": 0}, "mean_difference": 0.193, "mean_absolute_difference_as_percent_of_the_mean_size": 22.7, "mean_absolute_difference_in_changes_between_members_as_percent_of_their_mean_size": 23.7}, "optB88-vdW against r²SCAN+rVV10": {"on_each_member's_sign": {"agree": 3, "disagree": 0}, "on_each_pair's_order": {"agree": 3, "disagree": 0}, "mean_difference": -0.0167, "mean_absolute_difference_as_percent_of_the_mean_size": 5.9, "mean_absolute_difference_in_changes_between_members_as_percent_of_their_mean_size": 11.8}}}, {"quantity": "the energy of the fastest reaction's top on the full layer, from the reactants, in eV", "methods_and_checks": ["Plane-wave PAW DFT on slabs in the DFT code. Learned potentials proposed the structures, r²SCAN+rVV10 converged them, and any other method is a single point on those. Energies have no zero-point terms. Each member has the fastest of its searched reactions, by transition-state theory at 250 °C and 10 Pa, so the sort can change along the series. A product can fall back until its by-product leaves, or until a further step uses it up, which is assumed to take a second. An H atom that splits off an arriving molecule on a metal is assumed not to return. The layer is one packing in a small periodic cell, on an ideal slab, and a missing molecule repeats in every cell. A real layer has a range of gaps, and boundaries and dirt, and can spread aside to make room. A co-reactant can also change it, as by hydrolysing a silane's remaining ligands. So these numbers don't say whether a real film grows. No barrier in a layer has been checked against a measurement. Forty cases on layers were searched again, from another seed and with twice the effort. In r²SCAN+rVV10, 76 bound states moved by 0.06 eV on average (5% of the binding), and three were lower by 0.2 to 0.9 eV. 126 reactions' tops moved by 0.15 eV (13% of their mean distance from the gas's level): 12 were lower by 0.2 to 1.3 eV, and 14 higher by 0.2 to 1.0. So the fastest rate at 250 °C moved over a hundredfold on 17 of 75 faces. Both searches share their potentials and their rules for sites, and can miss the same path. These are calculated steps on ideal slabs, and no forecast of whether or where a film grows, even where the methods agree. A rule that we built on such steps called 22 of 50 published cases of selective deposition rightly (44%), where always saying “no selectivity” gets 25."], "members": [{"member": "bare Cu(111)", "note": "Ru(tmm)(CO)₃ → Ru(tmm)(CO)₂* + CO*. Its top is a constrained structure, and no saddle.", "r²SCAN+rVV10": 0.86, "rev-vdW-DF2": 1.13, "optB88-vdW": 0.9}, {"member": "bare Ru(0001)", "note": "Ru(tmm)(CO)₃ → C₇H₅O₃Ru* + H*, by C–H scission.", "r²SCAN+rVV10": 0.64, "rev-vdW-DF2": 0.79, "optB88-vdW": 0.75}, {"member": "bare TiN(100)", "note": "Ru(tmm)(CO)₃ → Ru(tmm)(CO)₂* + CO*.", "r²SCAN+rVV10": -0.21, "rev-vdW-DF2": 0.03, "optB88-vdW": -0.28}], "agreement": {"margin": 0.1, "all methods": {"on_each_member's_sign": {"agree": 2, "disagree": 0, "too_close_to_tell": 1}, "on_each_pair's_order": {"agree": 3, "disagree": 0}}, "rev-vdW-DF2 against r²SCAN+rVV10": {"on_each_member's_sign": {"agree": 2, "disagree": 0, "too_close_to_tell": 1}, "on_each_pair's_order": {"agree": 3, "disagree": 0}, "mean_difference": 0.22, "mean_absolute_difference_as_percent_of_the_mean_size": 38.6, "mean_absolute_difference_in_changes_between_members_as_percent_of_their_mean_size": 11.2}, "optB88-vdW against r²SCAN+rVV10": {"on_each_member's_sign": {"agree": 3, "disagree": 0}, "on_each_pair's_order": {"agree": 3, "disagree": 0}, "mean_difference": 0.0267, "mean_absolute_difference_as_percent_of_the_mean_size": 12.9, "mean_absolute_difference_in_changes_between_members_as_percent_of_their_mean_size": 16.8}}}, {"quantity": "the whole precursor's adsorption energy on the layer with one molecule missing, in eV", "methods_and_checks": ["Plane-wave PAW DFT on slabs in the DFT code. Learned potentials proposed the structures, r²SCAN+rVV10 converged them, and any other method is a single point on those. Energies have no zero-point terms. Each member has the fastest of its searched reactions, by transition-state theory at 250 °C and 10 Pa, so the sort can change along the series. A product can fall back until its by-product leaves, or until a further step uses it up, which is assumed to take a second. An H atom that splits off an arriving molecule on a metal is assumed not to return. The layer is one packing in a small periodic cell, on an ideal slab, and a missing molecule repeats in every cell. A real layer has a range of gaps, and boundaries and dirt, and can spread aside to make room. A co-reactant can also change it, as by hydrolysing a silane's remaining ligands. So these numbers don't say whether a real film grows. No barrier in a layer has been checked against a measurement. Forty cases on layers were searched again, from another seed and with twice the effort. In r²SCAN+rVV10, 76 bound states moved by 0.06 eV on average (5% of the binding), and three were lower by 0.2 to 0.9 eV. 126 reactions' tops moved by 0.15 eV (13% of their mean distance from the gas's level): 12 were lower by 0.2 to 1.3 eV, and 14 higher by 0.2 to 1.0. So the fastest rate at 250 °C moved over a hundredfold on 17 of 75 faces. Both searches share their potentials and their rules for sites, and can miss the same path. These are calculated steps on ideal slabs, and no forecast of whether or where a film grows, even where the methods agree. A rule that we built on such steps called 22 of 50 published cases of selective deposition rightly (44%), where always saying “no selectivity” gets 25."], "members": [{"member": "bare Cu(111)", "r²SCAN+rVV10": -0.78, "rev-vdW-DF2": -0.62, "optB88-vdW": -0.84}, {"member": "bare Ru(0001)", "r²SCAN+rVV10": -3.47, "rev-vdW-DF2": -2.89, "optB88-vdW": -2.72}, {"member": "bare TiN(100)", "note": "The full layer's own pose binds less well without the missing molecule.", "r²SCAN+rVV10": -1.16, "rev-vdW-DF2": -0.88, "optB88-vdW": -1.14}], "agreement": {"margin": 0.1, "all methods": {"on_each_member's_sign": {"agree": 3, "disagree": 0}, "on_each_pair's_order": {"agree": 3, "disagree": 0}}, "rev-vdW-DF2 against r²SCAN+rVV10": {"on_each_member's_sign": {"agree": 3, "disagree": 0}, "on_each_pair's_order": {"agree": 3, "disagree": 0}, "mean_difference": 0.34, "mean_absolute_difference_as_percent_of_the_mean_size": 18.9, "mean_absolute_difference_in_changes_between_members_as_percent_of_their_mean_size": 15.6}, "optB88-vdW against r²SCAN+rVV10": {"on_each_member's_sign": {"agree": 3, "disagree": 0}, "on_each_pair's_order": {"agree": 3, "disagree": 0}, "mean_difference": 0.237, "mean_absolute_difference_as_percent_of_the_mean_size": 15.3, "mean_absolute_difference_in_changes_between_members_as_percent_of_their_mean_size": 30.1}}}, {"quantity": "the energy of the fastest reaction's top on the layer with one molecule missing, from the reactants, in eV", "methods_and_checks": ["Plane-wave PAW DFT on slabs in the DFT code. Learned potentials proposed the structures, r²SCAN+rVV10 converged them, and any other method is a single point on those. Energies have no zero-point terms. Each member has the fastest of its searched reactions, by transition-state theory at 250 °C and 10 Pa, so the sort can change along the series. A product can fall back until its by-product leaves, or until a further step uses it up, which is assumed to take a second. An H atom that splits off an arriving molecule on a metal is assumed not to return. The layer is one packing in a small periodic cell, on an ideal slab, and a missing molecule repeats in every cell. A real layer has a range of gaps, and boundaries and dirt, and can spread aside to make room. A co-reactant can also change it, as by hydrolysing a silane's remaining ligands. So these numbers don't say whether a real film grows. No barrier in a layer has been checked against a measurement. Forty cases on layers were searched again, from another seed and with twice the effort. In r²SCAN+rVV10, 76 bound states moved by 0.06 eV on average (5% of the binding), and three were lower by 0.2 to 0.9 eV. 126 reactions' tops moved by 0.15 eV (13% of their mean distance from the gas's level): 12 were lower by 0.2 to 1.3 eV, and 14 higher by 0.2 to 1.0. So the fastest rate at 250 °C moved over a hundredfold on 17 of 75 faces. Both searches share their potentials and their rules for sites, and can miss the same path. These are calculated steps on ideal slabs, and no forecast of whether or where a film grows, even where the methods agree. A rule that we built on such steps called 22 of 50 published cases of selective deposition rightly (44%), where always saying “no selectivity” gets 25."], "members": [{"member": "bare Cu(111)", "note": "Ru(tmm)(CO)₃ → Ru(tmm)(CO)₂* + CO*. Somewhere on its path inhibitors have moved across the face, with no barrier calculated for that.", "r²SCAN+rVV10": -0.58, "rev-vdW-DF2": -0.07, "optB88-vdW": -0.18}, {"member": "bare Ru(0001)", "note": "Ru(tmm)(CO)₃ → Ru(tmm)(CO)₂* + CO*. Its top is a constrained structure, and no saddle. Somewhere on its path inhibitors have moved across the face, with no barrier calculated for that.", "r²SCAN+rVV10": -3.11, "rev-vdW-DF2": -2.53, "optB88-vdW": -2.4}, {"member": "bare TiN(100)", "note": "Ru(tmm)(CO)₃ → Ru(tmm)(CO)₂* + CO*.", "r²SCAN+rVV10": -0.46, "rev-vdW-DF2": -0.17, "optB88-vdW": -0.46}], "agreement": {"margin": 0.1, "all methods": {"on_each_member's_sign": {"agree": 2, "disagree": 0, "too_close_to_tell": 1}, "on_each_pair's_order": {"agree": 2, "disagree": 1}}, "rev-vdW-DF2 against r²SCAN+rVV10": {"on_each_member's_sign": {"agree": 2, "disagree": 0, "too_close_to_tell": 1}, "on_each_pair's_order": {"agree": 2, "disagree": 0, "too_close_to_tell": 1}, "mean_difference": 0.46, "mean_absolute_difference_as_percent_of_the_mean_size": 33.3, "mean_absolute_difference_in_changes_between_members_as_percent_of_their_mean_size": 10.9}, "optB88-vdW against r²SCAN+rVV10": {"on_each_member's_sign": {"agree": 3, "disagree": 0}, "on_each_pair's_order": {"agree": 2, "disagree": 1}, "mean_difference": 0.37, "mean_absolute_difference_as_percent_of_the_mean_size": 26.7, "mean_absolute_difference_in_changes_between_members_as_percent_of_their_mean_size": 26.8}}}]}